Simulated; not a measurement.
{"material": "P6₃/mcm Ti₅Si₃(0001) on P-3m1 SnSe₂(0001)", "family": "metals on semiconductors and insulators", "design": {"substrate": "SnSe2", "film": "Ti5Si3", "fit": 1}, "method": "One abrupt interface between two stoichiometric slabs in vacuum, at 0 K, with the film strained to the substrate. Indices are on the axes of each space group's standard setting. Each crystal was relaxed beforehand in r²SCAN+rVV10 in VASP. The learned potential PET-MAD ranked its faces and endings, and with D3 chose the arrangement, and but for magnetic metals and some other magnets set the film's thinning and inner displacements and each slab's far face, which DFT holds as they are. r²SCAN+rVV10 in our DFT code (PAW, 480 eV, dipole correction) relaxed up to 6 Å on each side of the interface, and the same atoms of each slab alone, for up to three pairs of endings. The values are those of the pair with the highest work of separation less the cost of its two cuts, which is the potential's less what the bare slabs gain in DFT. Band edges are those of the unstrained bulk crystals in HSE06, plus any spin–orbit shift from r²SCAN in VASP, lined up by the atoms' potentials in each slab's middle, and followed to the interface along any field there.", "check_against_measurements": {"summary": "The barriers were compared with published measurements on 249 pairs, whatever face was measured and with a pair's two barriers related by its measured gap, and were 0.45 eV off for electrons and 0.53 for holes (root mean square), with the largest misses on wide gaps. Their differences between two substrates under one metal beat predicting none, though for electrons only narrowly without the gaps of over 5 eV, but those between two metals on one substrate didn't: they were 0.44 eV off against 0.38, though 70% of those measured at 0.2 eV or more had the right sign. The works were compared with those of 62 pairs, mostly from liquid drops on ceramics or glass and then raised by 28% (the median by which the solid metals' calculated surface energies exceed their liquids' measured surface tensions), and were 0.76 J/m² too high on average, most of all on nitrides, SiC and diamond, and their differences were worse than predicting none (1.04 against 0.54 J/m²). The dipole is unchecked. Where two metals' barriers were calculated to differ by 0.65 eV or more, the measured difference was typically a third of that, so a ranking of metals is the calculation's, and may not hold in real contacts. The 25 electron barriers that were calculated at 0.6 eV or less, with 1.5 eV or more for holes, were 0.5 eV too low on average. About a fifth of the library was added after this comparison: most of its magnets, ordered alloys and semimetals, every crystal of over 24 atoms, and those with Pr, Nd or a noble gas. Eleven electron barriers with those metals, seven of them Cr's, were then 0.77 eV off, or 0.43 without Cr on BN, which was 2.2 eV too low. Three more were stopped unfinished.", "properties": {"electron barrier": {"bar": "missed, with an error in a change of substrate of 0.63 eV, against a bar of 0.40 and 1.31 for predicting no change", "least_change_taken_as_resolved": "0.65 eV"}, "hole barrier": {"bar": "missed, with an error in a change of substrate of 0.80 eV, against a bar of 0.40 and 1.71 for predicting no change", "least_change_taken_as_resolved": "0.8 eV"}}, "failed": {"a barrier's change between two metals on one substrate": "an error of 0.44 eV, against a bar of 0.40 and 0.38 for predicting no change", "work of separation": "an error in a change of 1.04 J/m², against a bar of 0.45 and 0.54 for predicting no change"}}, "known_limit": "Against measurements of liquid metals on crystals with a gap, this method's works of separation did worse than predicting no change. They are those of ideal, clean faces, and can be many times the measured ones, above all on diamond, SiC and nitrides.", "warnings": ["Nothing tests how far the two crystals would react in time, or whether this interface could be grown. Other faces, endings or oxygen contents can give very different values."], "caution": "Some of these results are doubtful; see the notes after them.", "substrate": {"formula": "SnSe2", "space_group": "P-3m1", "lattice_lengths_A": [3.835, 3.835, 6.22], "face": "(0001)", "cells_in_the_ending": 1, "outer_planes_before_relaxing": "Se, Sn at 1.6 Å", "on_the_relaxed_bare_face": "each element's outermost atom lies at a depth of 0.0 Å for Se and 1.6 Å for Sn", "hse06_gap_eV": 1.27, "r2scan_rvv10_gap_without_spin_orbit_coupling_eV": 0.89, "spin_orbit_coupling_included": true, "bare_ionisation_energy_eV": 6.45, "bare_electron_affinity_eV": 5.18}, "film": {"formula": "Ti5Si3", "space_group": "P6_3/mcm", "lattice_lengths_A": [7.44, 7.44, 5.104], "face": "(0001)", "cells_in_the_ending": 1, "outer_planes_before_relaxing": "Ti₂, Ti₃Si₃ at 1.3 Å, Ti₂ at 2.6 Å", "on_the_relaxed_bare_face": "each element's outermost atom lies at a depth of 0.0 Å for Ti and 1.1 Å for Si", "note": "The lattice lengths are the unstrained crystal's, and the bare levels the strained film's.", "bare_work_function_eV": 3.02}, "fit": "1 cell of Ti₅Si₃(0001) on 4 of SnSe₂(0001), with [2-1-10] along [11-20], in 50.9 Å² and 88 atoms; the film is strained by +3.1% and +3.1% in the plane and −1.2% along its normal", "values": {"electron_barrier_eV": 0.22, "hole_barrier_eV": 1.05, "work_of_separation_J_per_m2": 3.41, "shortest_distance_across_A": 2.47, "interface_dipole_eV": -2.39}, "standard_errors": {"electron_barrier_eV": 0.2, "hole_barrier_eV": 0.2, "interface_dipole_eV": 0.2}, "definitions": {"electron_barrier_eV": "The substrate's conduction edge less the Fermi level.", "hole_barrier_eV": "The Fermi level less the substrate's valence edge.", "work_of_separation_J_per_m2": "The energy to part the interface into two relaxed slabs, with the film still strained.", "shortest_distance_across_A": "The shortest distance between an atom of the substrate and one of the film.", "interface_dipole_eV": "How far joining raises the film's levels against the substrate's, from where a common vacuum level puts them.", "standard_errors": "Rough allowances for tied endings, a field in a slab, charge in r²SCAN's bands or a semimetal's gap on the k-mesh. They aren't statistical, and leave out the method's own error."}, "search": ["the learned potential PET-MAD, with D3's dispersion, relaxed 32 placings of 3 pairs of endings, and has a work of separation of 3.66 J/m² for this one", "SnSe₂ ends, before relaxing and in one cell of its face, in Se, Sn at 1.6 Å", "Ti₅Si₃ ends, before relaxing and in one cell of its face, in Ti₂, Ti₃Si₃ at 1.3 Å, Ti₂ at 2.6 Å"], "other_endings": ["in the same DFT with Ti₅Si₃ ending in Ti, Ti₃Si₃ at 1.3 Å, Ti₂ at 2.6 Å (the cut goes through a plane of Ti₂, and leaves it partly filled, with Ti), which ranks 0.76 J/m² behind: electron barrier 0.15 eV, hole barrier 1.12 eV, dipole −1.96 eV and work of separation 2.67 J/m², with a bare work function of 3.38 eV for Ti₅Si₃ and Si–Se nearest across (its joined cell's furthest atom, of Se, moved 1.24 Å; less sure, for charge in r²SCAN's own bands, a rearranged joined cell and the start of a reaction or of mixing)"], "bonding": "shortest distance across 2.47 Å (Ti–Se, the film's atom first); contacts within 1.17 times their covalent radii and 0.7 Å of both atoms' shortest: Ti–Se 23.6 per nm² at 2.47–2.68 Å", "structure": {"cell_A": [[7.669, 0.0, 0.0], [-3.834, 6.642, 0.0], [0.0, 0.0, 48.0]], "symbols": "Se Sn Se Se Sn Se Se Sn Se Se Sn Se Se Sn Se Se Sn Se Se Sn Se Se Sn Se Se Sn Se Se Sn Se Se Sn Se Se Sn Se Se Sn Se Se Sn Se Se Sn Se Se Sn Se Ti Ti Ti Si Si Si Ti Ti Ti Ti Ti Si Si Si Ti Ti Ti Ti Ti Si Si Si Ti Ti Ti Ti Ti Si Si Si Ti Ti Ti Ti Ti Si Si Si Ti Ti", "substrate_atoms": 48, "positions_from_the_learned_potential_A": [[1.92, 1.11, 6.51], [0.01, 0.0, 8.08], [0.0, 2.22, 9.66], [1.92, 1.11, 12.69], [0.0, 0.0, 14.26], [0.0, 2.21, 15.84], [1.92, 1.11, 18.91], [0.0, 0.0, 20.48], [0.0, 2.21, 22.06], [1.85, 1.2, 24.98], [7.65, 0.01, 26.46], [0.57, 2.29, 29.15], [0.01, 4.43, 6.51], [-1.91, 3.32, 8.08], [-1.91, 5.54, 9.66], [0.0, 4.43, 12.69], [-1.92, 3.32, 14.26], [-1.92, 5.53, 15.84], [0.0, 4.43, 18.91], [-1.92, 3.32, 20.48], [-1.92, 5.53, 22.06], [-0.01, 4.44, 25.3], [5.67, 3.21, 26.63], [-2.18, 5.03, 29.15], [5.76, 1.11, 6.51], [3.84, 0.0, 8.08], [3.84, 2.22, 9.66], [5.75, 1.11, 12.69], [3.83, -0.0, 14.26], [3.83, 2.21, 15.84], [5.75, 1.11, 18.91], [3.83, -0.0, 20.48], [3.83, 2.21, 22.06], [5.69, 1.03, 24.97], [3.76, 0.14, 26.62], [3.82, 2.24, 29.93], [3.84, 4.43, 6.51], [1.93, 3.32, 8.08], [1.92, 5.54, 9.66], [3.83, 4.43, 12.69], [1.92, 3.32, 14.26], [1.92, 5.53, 15.84], [3.83, 4.43, 18.91], [1.92, 3.32, 20.48], [1.92, 5.53, 22.06], [3.92, 4.44, 24.98], [2.05, 3.33, 26.63], [1.57, 6.04, 29.15], [1.96, 2.24, 41.38], [4.75, 3.85, 41.39], [4.75, 0.64, 41.38], [-0.88, 2.24, 41.49], [-1.5, 6.32, 41.48], [2.34, 4.8, 41.48], [7.65, 0.02, 40.48], [-0.01, 4.45, 40.48], [5.72, 2.24, 39.01], [2.87, 0.6, 39.01], [2.87, 3.88, 39.01], [0.79, 2.24, 39.05], [-2.34, 4.86, 39.05], [1.5, 6.26, 39.05], [-0.02, 4.45, 37.81], [7.65, 0.02, 37.81], [1.9, 2.23, 36.53], [4.77, 3.9, 36.53], [4.78, 0.58, 36.53], [-0.84, 2.24, 36.53], [-1.52, 6.28, 36.53], [2.31, 4.84, 36.53], [7.65, 0.02, 35.27], [-0.02, 4.45, 35.27], [5.72, 2.24, 34.04], [2.87, 0.59, 34.05], [2.87, 3.89, 34.05], [0.81, 2.23, 34.01], [-2.35, 4.85, 34.0], [1.5, 6.27, 34.01], [-0.01, 4.45, 32.71], [7.65, 0.02, 32.68], [1.86, 2.25, 31.49], [4.81, 3.93, 31.49], [4.79, 0.54, 31.49], [-0.85, 2.23, 31.61], [-1.52, 6.29, 31.61], [2.33, 4.84, 31.61], [7.66, 0.02, 30.0], [-0.01, 4.45, 30.19]], "relaxed_positions_A": [[1.92, 1.11, 6.51], [0.01, 0.0, 8.08], [0.0, 2.22, 9.66], [1.92, 1.11, 12.69], [0.0, 0.0, 14.26], [0.0, 2.21, 15.84], [1.92, 1.11, 18.91], [0.0, 0.0, 20.48], [0.0, 2.21, 22.06], [1.84, 1.19, 24.94], [7.66, 0.01, 26.47], [0.59, 2.29, 29.22], [0.01, 4.43, 6.51], [-1.91, 3.32, 8.08], [-1.91, 5.54, 9.66], [0.0, 4.43, 12.69], [-1.92, 3.32, 14.26], [-1.92, 5.53, 15.84], [0.0, 4.43, 18.91], [-1.92, 3.32, 20.48], [-1.92, 5.53, 22.06], [-0.01, 4.44, 25.25], [5.66, 3.2, 26.59], [-2.18, 5.01, 29.22], [5.76, 1.11, 6.51], [3.84, 0.0, 8.08], [3.84, 2.22, 9.66], [5.75, 1.11, 12.69], [3.83, 0.0, 14.26], [3.83, 2.21, 15.84], [5.75, 1.11, 18.91], [3.83, 0.0, 20.48], [3.83, 2.21, 22.06], [5.71, 1.03, 24.94], [3.74, 0.15, 26.58], [3.82, 2.23, 29.95], [3.84, 4.43, 6.51], [1.93, 3.32, 8.08], [1.92, 5.54, 9.66], [3.83, 4.43, 12.69], [1.92, 3.32, 14.26], [1.92, 5.53, 15.84], [3.83, 4.43, 18.91], [1.92, 3.32, 20.48], [1.92, 5.53, 22.06], [3.92, 4.46, 24.94], [2.06, 3.33, 26.58], [1.55, 6.04, 29.22], [1.96, 2.24, 41.45], [4.75, 3.85, 41.46], [4.75, 0.63, 41.45], [-0.88, 2.24, 41.55], [-1.5, 6.31, 41.55], [2.34, 4.8, 41.55], [7.65, 0.02, 40.55], [-0.01, 4.45, 40.55], [5.72, 2.23, 39.08], [2.87, 0.59, 39.08], [2.87, 3.88, 39.08], [0.79, 2.24, 39.12], [-2.34, 4.86, 39.12], [1.5, 6.25, 39.12], [-0.02, 4.45, 37.88], [7.65, 0.02, 37.87], [1.91, 2.23, 36.6], [4.77, 3.9, 36.6], [4.78, 0.58, 36.6], [-0.84, 2.24, 36.6], [-1.52, 6.27, 36.6], [2.32, 4.84, 36.6], [7.65, 0.02, 35.33], [-0.02, 4.45, 35.33], [5.72, 2.23, 34.12], [2.87, 0.59, 34.12], [2.87, 3.88, 34.12], [0.79, 2.23, 34.04], [-2.34, 4.86, 34.04], [1.5, 6.26, 34.04], [-0.01, 4.45, 32.79], [7.65, 0.02, 32.75], [1.91, 2.23, 31.56], [4.78, 3.89, 31.55], [4.77, 0.58, 31.55], [-0.82, 2.23, 31.7], [-1.53, 6.26, 31.69], [2.31, 4.86, 31.69], [7.65, 0.02, 30.06], [-0.01, 4.45, 30.26]], "largest_force_eV_per_A": 0.041}, "notes_on_the_results": {"warnings": ["The Fermi level has reached r²SCAN's own conduction band, whose carriers hold it back, so the barriers are less sure. The edges are read just behind the relaxed atoms.", "The joined cell has rearranged, moving an atom of Se in SnSe₂ by 1.7 Å, and another search could end elsewhere.", "The crystals have begun to react or mix, and the values include that. These atoms have lost at least half of their shortest bonds to their own crystal, and are bonded to the other: 4 Se of SnSe₂ (from Sn to Ti)."]}, "run_times": ["structure search with the learned potential PET-MAD and D3 (88 atoms): 189 s on 16 vCPUs (Intel Xeon).", "r²SCAN+rVV10 potentials and edges of a bulk crystal in our DFT code (3 atoms): 5 s on 16 vCPUs (Intel Xeon).", "HSE06 band edges of a bulk crystal in our DFT code (3 atoms): 6 s on 16 vCPUs (AMD EPYC).", "r²SCAN+rVV10 relaxation of a slab in our DFT code, 5 runs (40 to 88 atoms): 110 to 957 s each on 16 vCPUs (Intel Xeon).", "r²SCAN+rVV10 single point of a slab in our DFT code, 5 runs (40 to 88 atoms): 61 to 821 s each on 16 vCPUs (AMD EPYC, Intel Xeon)."]}